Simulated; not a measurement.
{"formula": "TiPdIn2", "space_group": "Cmcm", "property": "Bader charges", "method": {"name": "r²SCAN, with Bader's analysis of the density", "program": "our DFT code", "known_error": "In our tests on over 100 crystals, our DFT code's and VASP's mean charges of an element differed by 0.01 e in the median, and by about 0.3 e at most, in perchlorates, where our DFT code's match a calculation with all the electrons."}, "notes": ["A Bader charge is not an oxidation state: in a salt it's usually smaller, and in an alloy it also counts how the atoms share the space.", "Our own script averages the atoms' charges, and gives any maximum of the density on a bond between two like atoms of a non-metal or metalloid to those atoms.", "Electrons between the atoms, as in an electride, count as an atom's unless the density has a maximum there.", "The remaining notes are on the crystal's structure and ground state.", "r²SCAN can give a metal moments that are too large, or that the real one lacks, and can choose the wrong order."], "caution": "The crystal's structure or ground state is in some doubt; see the notes after the results.", "values": {"mean_charges_e": {"Ti": 1.23, "Pd": -1.16, "In": -0.03}, "mean_basin_volumes_Å3": {"Ti": 13.7, "Pd": 21.9, "In": 21.3}}, "structure": {"cell": {"a": 4.488, "b": 10.521, "c": 6.624}, "sites": [["Ti", "4c", 0, 0.0743, 0.25], ["Pd", "4c", 0, 0.8231, 0.25], ["In", "8f", 0, 0.3643, 0.0265]], "relaxed_in": "r²SCAN", "starting_structure": "a guess, made by putting other elements into a known structure and scaling its cell"}, "ground_state": {"method": "r²SCAN", "program": "our DFT code", "energy_above_hull_meV_per_atom": 153, "magnetic_order": "antiferromagnetic"}, "notes_on_the_results": {"notes": ["The remaining notes are on the crystal's structure and ground state.", "In its magnetic order, a distortion strains the crystal by up to 1.1% and shifts atoms by up to 0.03 Å, which is averaged out in the structure that is given."]}, "run_times": {"this_property": ["Our DFT code, r²SCAN single point with Bader charges (16 atoms, 300 k-points, spin-polarised): 88 s on 16 vCPUs (Intel Xeon)."]}}